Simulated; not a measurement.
{"title": "Ordered monolayers of R–Si(OH)₃ (R = octyl) on β-Si₃N₄(0001) with 6.0 OH and 6.0 NH per nm²", "method": "Plane-wave PAW DFT in VASP 6.6.1, at 0 K with no vibrations. rev-vdW-DF2 relaxed the structures, and r²SCAN+rVV10, optB88-vdW and BEEF-vdW are single points on those. The three vdW-DFs use VASP's recommended PAW datasets at 500 eV, and r²SCAN+rVV10 harder ones at 600 eV. The single points have real-space projectors, a dipole correction and on a metal a finer mesh of k-points than the relaxations. Smearing is Gaussian, of 0.15 eV on a metal and otherwise 0.03, and energies are extrapolated to none. At each density, rigid molecules with extended chains were packed from random starts, the learned potential PET-MAD-S with D3 relaxed and varied the best of those, and DFT relaxed the lowest few. The free molecule is the lowest of up to four conformers, with its chain extended.", "known_errors": "This kind of calculation missed our marks against measured monolayers, each of which was compared at its measured density, or else at the one with the lowest energy per molecule. For 33 layers the change of work function was off by 0.5 to 0.6 eV (69 to 87%, by the functional), mostly too negative, which is about as poor as guessing one value. Only 8 of those were measured from a clean face, and there rev-vdW-DF2 was off by 0.4 eV (56%). The tilts of 22 were off by 23° (109%), mostly too large. The thicknesses of 13 were off by 18%, and the densities of 18 by 19%, both mostly too small. The energies are unchecked. A second, harder search of 55 random layers found a packing over 0.1 eV lower for 3 of them, by up to 0.3 eV (16%). It moved their changes of work function, which depend strongly on the packing, by about 0.14 eV (12%) on average, and by up to 1.6 eV. Finer k-points moved 16 layers' energies by at most 0.02 eV (0.3% on average). The layer is a perfect crystal with at most three molecules in its cell, on a flat face. So small a cell can space the heads unevenly, which overstates a layer's crowding. A real layer has disordered chains, domains and pinholes, and may rebuild the face, as thiolates do on Cu, Ag and Au by binding adatoms. The search started from the stated form of the head, with acidic protons free to move, so another form may be lower. No barrier to forming the layer, or to its falling apart, was calculated. The energies leave out the entropy that a gas loses on binding, and any solvent, so they don't by themselves say which density forms. Its silanols aren't condensed with each other, as a real silane layer's partly are.", "face": {"name": "β-Si₃N₄(0001) with 6.0 OH and 6.0 NH per nm²", "made": "The slab was cut from the bulk crystal, with five atomic planes. Its lowest layers are held at the bulk's places, and their cut bonds are capped with H. Its top was annealed with the learned potential PET-MAD-S 1.6, and r²SCAN+rVV10 then chose among several forms. It keeps the lattice constants of r²SCAN+rVV10, and was relaxed again in each layer's own cell.", "caveat": "The crystal's own narrow channels run straight through the slab, to its held back. Its lowest empty level lies at its back.", "known_error": "The values are for the face as it was prepared, unless a doubt says otherwise."}, "molecule": {"formula": "C₈H₂₀O₃Si", "smiles": "O[Si](O)(O)CCCCCCCC", "R": "octyl"}, "equation": "O–H* + R–Si(OH)₃ → O–Si(OH)₂R* + H₂O", "notation": "* marks what is on the face, and a negative energy is downhill from the clean face and the gas. A tilt is from the face's normal, and the thickness runs from the clean face's highest atom to each molecule's highest, both other than H, and is averaged over the cell's molecules. The change of work function is that of the vacuum level over the face, against that under the slab. It leaves out band bending.", "layers": [{"molecules_per_nm²": 4.0, "area_per_molecule_Å²": 25.0, "molecules_in_the_cell": 2, "k_points": "3×3", "energy_per_area_in_rev-vdW-DF2_eV_per_nm²": -3.8, "tilt_of_each_tail_degrees": [36, 30], "thickness_Å": 10.3, "gauche_bonds_within_the_cell's_tails": 0, "each_molecule's_bonds_to_the_face_Å": ["Si–O 1.66", "Si–O 1.63"], "packings_relaxed_with_the_potential": 80, "DFT's_other_packings_above_it_eV_per_molecule": [0.05, 0.1]}, {"molecules_per_nm²": 2.0, "area_per_molecule_Å²": 50.0, "molecules_in_the_cell": 1, "k_points": "3×3", "energy_per_area_in_rev-vdW-DF2_eV_per_nm²": -2.4, "tilt_of_each_tail_degrees": [71], "thickness_Å": 5.4, "gauche_bonds_within_the_cell's_tails": 0, "each_molecule's_bonds_to_the_face_Å": ["Si–O 1.66"], "packings_relaxed_with_the_potential": 80, "DFT's_other_packings_above_it_eV_per_molecule": [0.0, 0.0]}], "between_the_densities": {"molecules_per_nm²_with_the_lowest_energy_per_molecule": {"rev-vdW-DF2": 2.0, "r²SCAN+rVV10": 2.0, "optB88-vdW": 2.0, "BEEF-vdW": 2.0}, "one_density_is_within_0.05_eV_of_the_lowest_in_every_method": true, "note": "An added molecule's energy is a small difference between two layers, which magnifies their errors several times."}, "structure_of_one_layer": {"molecules_per_nm²": 4.0, "cell_Å": [[6.579, 3.798, 0.0], [-6.579, 3.798, 0.0], [0.0, 0.0, 42.0]], "atoms_Å": ["Si 1.52 2.21 2.20 held", "H 1.97 1.46 1.00 held", "Si 3.91 4.01 2.20 held", "H 4.33 4.77 1.00 held", "Si 1.15 5.18 2.20 held", "H 0.28 5.16 1.00 held", "N 2.19 3.80 2.20 held", "N -0.20 2.39 2.20 held", "H -0.66 2.73 1.36 held", "N -1.97 6.22 2.20 held", "H -2.03 5.66 1.36 held", "N -4.41 2.78 2.20 held", "H -3.89 3.00 1.36 held", "Si -1.52 5.39 3.65 held", "Si -3.91 3.59 3.65 held", "Si -1.15 2.42 3.65 held", "N -2.19 3.80 3.65 held", "N 0.20 5.20 3.65 held", "N 1.97 1.37 3.65 held", "N 4.41 4.82 3.65 held", "Si 1.51 2.21 5.10", "Si 3.91 4.01 5.12", "Si 1.15 5.19 5.12", "N 2.19 3.80 5.13", "N -0.22 2.39 5.11", "N -1.95 6.22 5.11", "N -4.40 2.79 5.11", "Si -1.50 5.39 6.59", "Si -3.90 3.60 6.57", "Si -1.17 2.41 6.57", "N -2.19 3.80 6.63", "N 0.23 5.23 6.60", "N 1.98 1.39 6.55", "N 4.39 4.80 6.61", "Si 1.53 2.23 7.99", "Si 3.91 3.99 8.08", "Si 1.17 5.19 8.07", "N 2.20 3.80 8.18", "N -0.16 2.41 7.94", "H -0.68 2.37 8.82", "N -2.02 6.22 7.99", "H -2.15 5.60 8.81", "N -4.38 2.77 8.01", "H -3.62 2.75 8.70", "O 1.88 1.41 9.40", "H -4.89 4.24 9.31", "O 4.38 4.77 9.47", "O 0.34 5.31 9.48", "Si -2.42 0.90 11.12", "O -1.00 0.93 11.93", "O -3.29 2.34 11.34", "C -3.35 -0.53 11.84", "C -3.40 -0.56 13.38", "C -4.31 -1.68 13.89", "C -4.35 -1.82 15.41", "C -5.14 -3.04 15.88", "C -5.22 -3.16 17.40", "C -5.96 -4.40 17.89", "C -6.03 -4.49 19.42", "H -0.41 1.68 11.66", "H -3.71 2.48 12.21", "H -2.93 -1.47 11.45", "H -4.38 -0.49 11.46", "H -2.38 -0.69 13.78", "H -3.76 0.41 13.79", "H -5.34 -1.52 13.51", "H -3.98 -2.64 13.44", "H -4.78 -0.91 15.86", "H -3.31 -1.89 15.80", "H -6.16 -3.01 15.46", "H -4.68 -3.96 15.47", "H -5.70 -2.26 17.82", "H -4.19 -3.16 17.82", "H -5.47 -5.31 17.49", "H -6.99 -4.40 17.47", "H -6.57 -5.39 19.75", "H -6.55 -3.61 19.84", "H -5.02 -4.51 19.85", "Si -0.33 4.48 10.72", "O -1.92 4.40 10.30", "O 0.24 2.93 10.86", "C -0.08 5.22 12.41", "C -0.89 4.37 13.40", "C -0.63 4.60 14.90", "C -1.36 3.52 15.70", "C -1.29 3.60 17.22", "C -2.00 2.41 17.86", "C -2.03 2.41 19.39", "C -2.75 1.19 19.96", "H -2.51 3.72 10.74", "H 0.92 2.41 10.34", "H -0.36 6.29 12.45", "H 1.00 5.16 12.66", "H -1.96 4.52 13.21", "H -0.70 3.30 13.21", "H 0.45 4.57 15.11", "H -0.98 5.61 15.20", "H -0.96 2.54 15.38", "H -2.43 3.51 15.39", "H -0.23 3.63 17.55", "H -1.74 4.55 17.57", "H -1.53 1.48 17.51", "H -3.05 2.38 17.49", "H -2.51 3.34 19.75", "H -0.99 2.45 19.77", "H -2.77 1.20 21.06", "H -2.26 0.26 19.64", "H -3.79 1.15 19.61"]}, "run_times": ["rev-vdW-DF2 relaxation of a molecule in VASP, with the learned potential PET-MAD-S choosing the steps (32 atoms): 605 s on 32 vCPUs (AMD EPYC).", "single points of a molecule in VASP, in rev-vdW-DF2, optB88-vdW, BEEF-vdW (32 atoms): 441 s on 32 vCPUs (AMD EPYC).", "single points of a molecule in VASP, in r²SCAN+rVV10 (32 atoms): 290 s on 32 vCPUs (AMD EPYC).", "rev-vdW-DF2 relaxation of a molecule in VASP, with the learned potential PET-MAD-S choosing the steps (3 atoms): 206 s on 8 vCPUs (AMD EPYC).", "single points of a molecule in VASP, in rev-vdW-DF2, optB88-vdW, BEEF-vdW (3 atoms): 410 s on 8 vCPUs (AMD EPYC).", "single points of a molecule in VASP, in r²SCAN+rVV10 (3 atoms): 295 s on 8 vCPUs (AMD EPYC).", "search over packings with the learned potential PET-MAD-S and D3 (108 atoms): 733 s on 32 vCPUs (AMD EPYC).", "rev-vdW-DF2 relaxation in VASP, with the learned potential PET-MAD-S choosing the steps, 6 runs (79 to 108 atoms): 265 to 1,544 s each on 32 vCPUs (AMD EPYC, Intel Xeon).", "rev-vdW-DF2 relaxation in VASP, with the learned potential PET-MAD-S choosing the steps, 3 runs (50 atoms): 471 to 897 s each on 16 vCPUs (AMD EPYC, Intel Xeon).", "single points in VASP, in rev-vdW-DF2, optB88-vdW, BEEF-vdW, 2 runs (79 to 108 atoms): 432 to 434 s each on 32 vCPUs (AMD EPYC).", "single points in VASP, in r²SCAN+rVV10, 3 runs (50 to 108 atoms): 387 to 659 s each on 32 vCPUs (AMD EPYC, Intel Xeon).", "single points in VASP, in rev-vdW-DF2, with spin, 2 runs (79 to 108 atoms): 677 to 699 s each on 32 vCPUs (AMD EPYC).", "single points in VASP, in rev-vdW-DF2, optB88-vdW, BEEF-vdW (50 atoms): 831 s on 16 vCPUs (AMD EPYC).", "search over packings with the learned potential PET-MAD-S and D3 (79 atoms): 513 s on 16 vCPUs (AMD EPYC)."]}